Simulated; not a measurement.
{"series": "Local modes of B_Si–v_C in 4H-SiC, by charge", "what_changes": "the charge", "about": "These values are gathered from the members' own records, and the series may have further members that aren't given here. A pair of members is compared in the methods that have both. The methods disagree on it if two put it in opposite orders, each by more than any stated margin, and it's otherwise too close to tell if one is within that margin. Signs are counted likewise. A percentage is null where the mean size is within the margin. Agreement between methods doesn't show that they're right.", "quantities": [{"quantity": "the harmonic wavenumber of the highest local vibrational mode of the defect's light atoms and their neighbours, in cm⁻¹", "methods_and_checks": ["Plane-wave PAW DFT in VASP, by finite displacements, in cells of 64 to 224 sites. Each method relaxes the defect itself, on one fixed lattice. A mode counts as local only outside the host's phonon bands, so a defect with none may still vibrate faster than one whose mode lies in a gap between them. Another method's value is for the mode that is highest in r²SCAN, though it may not be that method's own highest. It's r²SCAN's value times their ratio, which may be from a smaller cell or fewer k-points. A small v is a vacancy. For modes of heavier atoms, r²SCAN passed a check against 45 measured lines in semiconductors, with none in an oxide. It found no mode for one. Its harmonic values of the rest were 2.0% off on average and 9% at worst, and its changes between defects in one host were 8% off, with the right sign in 269 of the 270 that were over 3%. HSE06 was about 2% off, and PBEsol and RPBE 3 to 4% too low."], "members": [{"member": "-1", "note": "In r²SCAN it lies in the gap between the host's phonon bands, from 627 to 740 cm⁻¹. It's mostly a motion of the atoms about the light ones.", "r²SCAN": 707.0, "HSE06": 712.0, "PBEsol": 699.0, "RPBE": 702.0}, {"member": "0", "note": "In r²SCAN it lies in the gap between the host's phonon bands, from 627 to 740 cm⁻¹. It's mostly a motion of the atoms about the light ones.", "r²SCAN": 713.0, "HSE06": 718.0, "PBEsol": 703.0, "RPBE": 707.0}, {"member": "+1", "note": "In r²SCAN it lies in the gap between the host's phonon bands, from 627 to 740 cm⁻¹. It's mostly a motion of the atoms about the light ones.", "r²SCAN": 692.0, "HSE06": 696.0, "PBEsol": 683.0, "RPBE": 686.0}], "agreement": {"margin": 10.0, "all methods": {"on_each_member's_sign": {"agree": 3, "disagree": 0}, "on_each_pair's_order": {"agree": 2, "disagree": 0, "too_close_to_tell": 1}}, "HSE06 against r²SCAN": {"on_each_member's_sign": {"agree": 3, "disagree": 0}, "on_each_pair's_order": {"agree": 2, "disagree": 0, "too_close_to_tell": 1}, "mean_difference": 4.67, "mean_absolute_difference_as_percent_of_the_mean_size": 0.7, "mean_absolute_difference_in_changes_between_members_as_percent_of_their_mean_size": 4.8}, "PBEsol against r²SCAN": {"on_each_member's_sign": {"agree": 3, "disagree": 0}, "on_each_pair's_order": {"agree": 2, "disagree": 0, "too_close_to_tell": 1}, "mean_difference": -9.0, "mean_absolute_difference_as_percent_of_the_mean_size": 1.3, "mean_absolute_difference_in_changes_between_members_as_percent_of_their_mean_size": 9.5}, "RPBE against r²SCAN": {"on_each_member's_sign": {"agree": 3, "disagree": 0}, "on_each_pair's_order": {"agree": 2, "disagree": 0, "too_close_to_tell": 1}, "mean_difference": -5.67, "mean_absolute_difference_as_percent_of_the_mean_size": 0.8, "mean_absolute_difference_in_changes_between_members_as_percent_of_their_mean_size": 4.8}}}]}